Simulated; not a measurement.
{"film": "amorphous In–Ga–Zn oxide (In:Ga:Zn = 3:1:2)", "defect": "an added O₂ molecule", "series": "O₂ molecules in amorphous In–Ga–Zn oxide (In:Ga:Zn = 3:1:2), from site to site", "method": "Plane-wave PAW DFT in our DFT code, at the one k-point (¼, ¼, ¼) and at the film's own fixed lattice. r²SCAN found the structures, with the middle of a smooth cutoff at 330 eV in the searches and then at 540 eV. HSE06, DD-PBE0 and HISS are single points at those structures, at 510 eV. DD-PBE0 has 1/ε∞ = 0.26 of exact exchange, by the film's calculated ε∞, and HISS is a double range-separated hybrid. An even number of electrons was relaxed without spin, and then tested for a lower magnetic state in r²SCAN, but not in the hybrids. \"HSE06, relaxed\" is no single point, but has each structure converged again in HSE06. At each charge DFT relaxed starting structures about the site. Where a first round of those gave a form of the wanted sort, with an even number of electrons, a learned potential proposed more. The lowest form of that sort was taken, which needn't be the lowest in the cell. Where hops were searched, it then settled, step by step, into any lower minimum that it reaches with its charge kept, either over less than 0.2 eV or, if that minimum is no hop away, by a way no higher than its lowest hop. The film wasn't annealed about it. The two added O stay bonded: as a molecule at 0, a superoxide at −1 and a peroxide at −2. Unlike other even forms, the molecule was relaxed with spin, as a triplet, and has to keep at least 1.4 of its spin of 2 on its own atoms. Two separate added O may lie lower, and so may the charge −4, as two oxide ions. The first starts lay within about 3.5 Å of the chosen O, and were followed wherever they relaxed to. No dispersion correction was added, which would lower a molecule's energy in the film. Its turning and rattling are treated as harmonic vibrations, which is crude in a wide void. A hop moves the defect by over 1.5 Å, or changes which anions are bonded to each other. It keeps its charge all the way, and in r²SCAN has a barrier back of at least 0.15 eV. Ways on which the charge leaves for a band weren't aimed at, and don't count. A hop may only cross the void that it's in, and leaving that can take several times as much, so the lowest doesn't show how mobile it is. It starts beside its cell's widest void, so the barriers to leaving that are probably higher than those between narrower places. Only the triplet's moves to other voids were aimed at, and at most sites only to those in which the molecule has at least 1.6 of its spin. That shuts out narrow voids, and any where it shares its spin with the film's O. A way counts if it keeps 1.4 at every minimum, though it may have less at a saddle. Splitting, or bonding to the film's O as a singlet, may be easier. A hop's barrier is r²SCAN's highest saddle over the start, with no zero-point energy or correction for images. Where it has several, those within 0.1 eV of that one were tested too, and some lower ones, as where its prefactor is large. Its rate adds the waiting time over any of them that lengthens the wait by a quarter or more in some method. An untested one may still be the slowest. A rate is along that one way, and counts no time in any minimum but the start. A hop's end may fall further. A single hop may be undone, so these aren't the activation energies of diffusion. Climbing-image nudged elastic bands (NEBs) ran towards the likeliest neighbouring minima. A saddle was sought at each hump, and any that converged was relaxed down both sides, until saddles, or NEBs with no hump, joined the two ends, or a few rounds had run. The lowest hops found are given, with each sort of end in turn. Rates are from harmonic transition-state theory with quantum modes and no thermal expansion, times Skodje and Truhlar's tunnelling factor for a parabolic barrier. A prefactor is one saddle's rate divided by exp(−barrier/kT), so it includes the zero-point energy, which the barrier leaves out. Every method's rate has r²SCAN's prefactor, in which any other mode within 15 cm⁻¹ of zero counts as 15. The modes are the whole cell's, at the lower cutoff. Structures and charges are r²SCAN's. A way that was still unjoined after a few rounds of NEBs was dropped, unless those put it under every joined hop, in which case more were run. In, Ga and Zn count as bonded to O, F or N within 2.65, 2.35 and 2.5 Å, and to Cl within 0.35 more. Two anions are bonded within 2.1 Å, or 2.3 with Cl. A metal's count of O leaves out an added O₂. Its bond to O is broken or made if it passes that length by 0.15 Å on both sides.", "film's_making": "The film is modelled by 7 cubic, periodic and stoichiometric cells of 168 atoms, with no surface and no hydrogen of their own. A learned potential cooled each from a melt, at 10 K/ps from 1,900 to 700 K, at no pressure. 1 more of this film's cells was dropped for beginning to crystallise. r²SCAN relaxed the cells to zero pressure, though a cube keeps a shear stress of about 1 GPa, and aged them: it put a vacancy (neutral, and +2) or a proton at each O, or a hydride beside each metal atom, relaxed, undid that and relaxed again, and kept any form that was over 0.04 eV lower with no O–O or metal–metal bond. A wider search can still find lower ones. A sputtered or ALD film isn't made so, and its structure may differ.", "known_errors": "At 14 sites of seven such defects in two compositions, r²SCAN's search was repeated with about twice the starts and paths. Two, of F and Cl in an O's place, found lower starts and hadn't ended. Of the others' 14 lowest barriers, eight stayed within 0.05 eV, and six fell, by 3 to 23%, so a lower hop is often missed. Converged again in cells four times as large, in r²SCAN at the lower cutoff, 13 barriers moved by 0.06 eV (root mean square; 4% of their mean), and one of them by about 20%. Another, which moves 26 atoms, didn't converge there. At the same structures, 94 r²SCAN barriers, none of them O₂'s, differed in VASP by 0.05 eV (root mean square; 4% of their mean), and the oxide ion's by 9%. Against the RPA at the same structures, 131 barriers of F, Cl, N₂ and the oxide ion differed by 8% in r²SCAN, 4% in HSE06, 5% in DD-PBE0 and 14% in HISS (root mean squares, over their mean of 1.3 eV). These defects' prefactors weren't tested, and nor was the harmonic approximation.", "lab_check": "We know of no measured barrier or rate that is surely this defect's, so these values are unchecked.", "cell": {"atoms": "In36 Ga12 Zn24 O96", "side_Å": 12.86, "film's_density_g/cm³": 6.19}, "site": "cell 6, site 90, an O that was chosen beside its cell's widest void", "charges": [{"charge": "0", "start": {"it_is": "a triplet O₂ molecule", "bonds": ["O–O at 1.212 Å"], "its_anions": [{"atom": "O", "its_metals_(and_how_many_O_each_has)": "none", "Bader_charge_e": -0.09, "spin": 0.9}, {"atom": "O", "its_metals_(and_how_many_O_each_has)": "none", "Bader_charge_e": -0.04, "spin": 0.93}]}, "other_charges'_lowest_forms,_with_electrons_at_the_conduction_edge": {"−1": {"away_Å": 0.7, "over_this_start,_with_that_move_but_no_barrier_eV": {"r²SCAN": -0.09, "HSE06": -0.28, "DD-PBE0": -0.61, "HISS": -0.68, "HSE06, relaxed": -0.31}}, "−2": {"away_Å": 0.9, "over_this_start,_with_that_move_but_no_barrier_eV": {"r²SCAN": 0.22, "HSE06": -0.06, "DD-PBE0": -0.73, "HISS": -0.83, "HSE06, relaxed": -0.13}}}, "search": "12 relaxations at neighbouring places, 1 NEBs and 0 saddles, some of which may be the same", "hops": "None with a converged saddle, and its charge and spin kept all the way, was found within about 3.5 eV, which doesn't show that there is none.", "notes": ["In r²SCAN, HSE06, DD-PBE0, HISS and relaxed HSE06, another charge's lowest form lies under this one, so it may sooner change its charge in a film that has free electrons. Doing so in place may take more."]}], "note_on_the_runs": "A run of rough relaxations has up to four, with the time of all and the steps of the longest.", "run_times": ["rough r²SCAN relaxations of a search, in our DFT code, 3 runs (170 atoms): 1,441 to 2,233 s each on 8 vCPUs (AMD EPYC, Intel Xeon).", "rough r²SCAN bands, with their saddles and descents, in our DFT code (170 atoms): 10,286 s on 8 vCPUs (Intel Xeon)."]}